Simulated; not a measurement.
{"material": "I4/mmm CaO₂(001) on R-3m SrNiF₆(11-20)", "family": "junctions of semiconductors and insulators", "design": {"substrate": "SrNiF6", "film": "CaO2", "fit": 1}, "method": "One abrupt interface between two stoichiometric slabs in vacuum, at 0 K, with the film strained to the substrate. Indices are on the axes of each space group's standard setting. Each crystal was relaxed beforehand in r²SCAN+rVV10 in VASP. The learned potential PET-MAD ranked its faces and endings, and with D3 chose the arrangement, and but for magnetic metals and some other magnets set the film's thinning and inner displacements and each slab's far face, which DFT holds as they are. r²SCAN+rVV10 in our DFT code (PAW, 480 eV, dipole correction) relaxed up to 6 Å on each side of the interface, and the same atoms of each slab alone, for up to three pairs of endings. The values are those of the pair with the highest work of separation less the cost of its two cuts, which is the potential's less what the bare slabs gain in DFT. Band edges are those of the unstrained bulk crystals in HSE06, plus any spin–orbit shift from r²SCAN in VASP, lined up by the atoms' potentials in each slab's middle, and followed to the interface along any field there.", "check_against_measurements": {"summary": "The valence offsets were compared with published measurements on 103 pairs, whatever face was measured, and the conduction offsets on 40, many of them derived from measured gaps. They were 0.91 and 0.93 eV off (root mean square). Half of the valence offsets were within 0.38 eV, but 19 missed by over 1 eV, and the worst by 3.9 eV. Sorted afterwards, those with a face that is said to be made neutral by a partly filled plane, or with a warning of a field, did no better than predicting no change, and those with a gap of over 6 eV were about 1.2 eV off. The work and the dipole are unchecked. About a fifth of the library was added after this comparison: most of its magnets, ordered alloys and semimetals, every crystal of over 24 atoms, and those with Pr, Nd or a noble gas.", "properties": {"valence offset": {"bar": "missed, with a mean error in a change of 0.92 eV, against a bar of 0.35 and 1.76 for predicting no change", "least_change_taken_as_resolved": "0.95 eV"}, "conduction offset": {"bar": "missed, with a mean error in a change of 0.70 eV, against a bar of 0.35 and 1.42 for predicting no change", "least_change_taken_as_resolved": "0.95 eV"}}}, "known_limit": "Our DFT code often warns that a k-mesh, which is shifted off Γ, lacks the crystal's symmetry. For 107 bulk crystals with that warning, the HSE06 gaps were within 0.1 eV of VASP's. Its effect on the slabs is untested.", "warnings": ["Nothing tests how far the two crystals would react in time, or whether this interface could be grown. Other faces, endings or oxygen contents can give very different values."], "caution": "Some of these results are doubtful; see the notes after them.", "substrate": {"formula": "SrNiF6", "space_group": "R-3m", "lattice_lengths_A": [7.042, 7.042, 6.602], "face": "(11-20)", "cells_in_the_ending": 1, "outer_planes_before_relaxing": "F₂, SrNiF₂ at 1.2 Å, F₂ at 2.5 Å", "on_the_relaxed_bare_face": "each element's outermost atom lies at a depth of 0.0 Å for F, 1.2 Å for Ni and 1.4 Å for Sr", "hse06_gap_eV": 3.84, "r2scan_rvv10_gap_without_spin_orbit_coupling_eV": 2.03, "spin_orbit_coupling_included": true, "bare_ionisation_energy_eV": 10.82, "bare_electron_affinity_eV": 6.98}, "film": {"formula": "CaO2", "space_group": "I4/mmm", "lattice_lengths_A": [3.273, 3.273, 6.634], "face": "(001)", "cells_in_the_ending": 1, "outer_planes_before_relaxing": "O, Ca at 0.8 Å, O at 1.5 Å", "on_the_relaxed_bare_face": "each element's outermost atom lies at a depth of 0.0 Å for O and 0.8 Å for Ca", "note": "The lattice lengths are the unstrained crystal's, and the bare levels the strained film's.", "hse06_gap_eV": 5.11, "r2scan_rvv10_gap_without_spin_orbit_coupling_eV": 3.51, "spin_orbit_coupling_included": false, "bare_ionisation_energy_eV": 6.47, "bare_electron_affinity_eV": 1.36}, "fit": "5 cells of CaO₂(001) on 2 of SrNiF₆(11-20), with [110] along [1-10-1], in 53.7 Å² and 186 atoms; the film is strained by +3.0% and −2.7% in the plane and −0.1% along its normal", "values": {"valence_offset_eV": 2.46, "conduction_offset_eV": 3.73, "work_of_separation_J_per_m2": 0.81, "shortest_distance_across_A": 2.26, "interface_dipole_eV": -1.89, "alignment": "staggered (type II), with the lower conduction edge in SrNiF₆ and the higher valence edge in CaO₂"}, "standard_errors": {}, "definitions": {"valence_offset_eV": "The film's valence edge less the substrate's.", "conduction_offset_eV": "The film's conduction edge less the substrate's.", "work_of_separation_J_per_m2": "The energy to part the interface into two relaxed slabs, with the film still strained.", "shortest_distance_across_A": "The shortest distance between an atom of the substrate and one of the film.", "interface_dipole_eV": "How far joining raises the film's levels against the substrate's, from where a common vacuum level puts them."}, "search": ["the learned potential PET-MAD, with D3's dispersion, relaxed 32 placings, and has a work of separation of 1.19 J/m² for this one", "SrNiF₆ ends, before relaxing and in one cell of its face, in F₂, SrNiF₂ at 1.2 Å, F₂ at 2.5 Å", "CaO₂ ends, before relaxing and in one cell of its face, in O, Ca at 0.8 Å, O at 1.5 Å"], "other_endings": [], "bonding": "shortest distance across 2.26 Å (Ca–F, the film's atom first); contacts within 1.17 times their covalent radii and 0.7 Å of both atoms' shortest: Ca–F 7.5 per nm² at 2.26–2.33 Å", "structure": {"cell_A": [[4.623, 0.0, 0.0], [1.662, 11.612, 0.0], [0.0, 0.0, 53.76]], "symbols": "F F Sr Ni F F F F F F Sr Ni F F F F F F Sr Ni F F F F F F Sr Ni F F F F F F Sr Ni F F F F F F Sr Ni F F F F F F Sr Ni F F F F F F Sr Ni F F F F F F Sr Ni F F F F F F Sr Ni F F F F F F Sr Ni F F F F F F Sr Ni F F F F O Ca O O Ca O O Ca O O Ca O O Ca O O Ca O O Ca O O Ca O O Ca O O Ca O O Ca O O Ca O O Ca O O Ca O O Ca O O Ca O O Ca O O Ca O O Ca O O Ca O O Ca O O Ca O O Ca O O Ca O O Ca O O Ca O O Ca O O Ca O O Ca O O Ca O", "substrate_atoms": 96, "positions_from_the_learned_potential_A": [[3.39, 0.7, 6.62], [4.35, 5.13, 6.63], [3.88, 2.91, 8.02], [5.45, 5.81, 7.82], [1.64, 4.23, 7.79], [1.49, 1.6, 7.82], [4.37, 5.17, 9.1], [3.42, 0.64, 9.09], [2.68, 3.53, 10.23], [0.45, 2.3, 10.24], [3.14, 5.81, 11.43], [1.57, 2.91, 11.47], [2.32, 1.3, 11.45], [0.82, 4.51, 11.47], [0.44, 2.3, 12.69], [2.71, 3.51, 12.69], [3.45, 0.61, 13.76], [4.32, 5.2, 13.76], [3.88, 2.9, 14.98], [0.83, 5.81, 14.98], [1.57, 4.19, 14.98], [1.58, 1.62, 14.98], [4.32, 5.2, 16.21], [3.45, 0.61, 16.21], [2.71, 3.51, 17.28], [0.44, 2.3, 17.28], [3.14, 5.81, 18.5], [1.57, 2.9, 18.5], [2.31, 1.28, 18.5], [0.84, 4.52, 18.5], [0.44, 2.3, 19.73], [2.71, 3.51, 19.73], [3.45, 0.61, 20.8], [4.32, 5.2, 20.8], [3.88, 2.9, 21.89], [5.45, 5.81, 22.03], [1.6, 4.2, 22.07], [1.53, 1.61, 22.06], [4.34, 5.15, 23.28], [3.42, 0.66, 23.28], [2.64, 3.51, 24.54], [0.46, 2.3, 24.57], [4.61, 0.02, 25.3], [1.58, 2.89, 25.82], [2.42, 1.3, 25.82], [0.74, 4.48, 25.88], [0.5, 2.1, 27.08], [2.7, 3.63, 27.05], [1.91, 6.51, 6.62], [2.87, 10.93, 6.63], [2.4, 8.72, 8.02], [2.31, 0.01, 7.82], [4.79, 10.03, 7.79], [4.64, 7.4, 7.82], [2.89, 10.98, 9.1], [1.94, 6.44, 9.09], [5.82, 9.33, 10.23], [3.59, 8.11, 10.24], [4.62, 0.0, 11.43], [4.71, 8.71, 11.47], [5.46, 7.1, 11.45], [3.97, 10.32, 11.47], [3.58, 8.1, 12.69], [5.85, 9.32, 12.69], [1.96, 6.41, 13.76], [2.84, 11.0, 13.76], [2.4, 8.71, 14.98], [3.97, 11.61, 14.98], [4.71, 9.99, 14.98], [4.72, 7.42, 14.98], [2.84, 11.0, 16.21], [1.96, 6.41, 16.21], [5.85, 9.32, 17.28], [3.58, 8.1, 17.28], [1.66, 11.61, 18.5], [4.71, 8.71, 18.5], [5.45, 7.09, 18.5], [3.98, 10.33, 18.5], [3.58, 8.1, 19.73], [5.85, 9.32, 19.73], [1.96, 6.41, 20.8], [2.84, 11.0, 20.8], [2.4, 8.71, 21.89], [2.31, 0.01, 22.02], [4.74, 10.01, 22.07], [4.69, 7.41, 22.04], [2.85, 10.98, 23.27], [1.93, 6.45, 23.29], [5.86, 9.32, 24.48], [3.7, 8.02, 24.45], [3.15, 5.77, 25.31], [4.73, 8.71, 25.71], [5.62, 7.15, 25.88], [3.86, 10.27, 25.71], [3.59, 7.97, 26.92], [5.79, 9.53, 26.96], [4.8, 10.89, 47.14], [2.49, 10.9, 46.32], [4.8, 10.9, 45.64], [2.48, 10.9, 43.79], [4.79, 10.9, 43.03], [2.49, 10.9, 42.3], [4.8, 10.9, 40.49], [2.49, 10.9, 39.74], [4.8, 10.9, 38.98], [2.49, 10.9, 37.17], [4.8, 10.9, 36.42], [2.49, 10.9, 35.67], [4.8, 10.9, 33.86], [2.44, 10.92, 33.06], [4.71, 10.95, 32.38], [2.43, 11.27, 30.51], [4.7, 10.86, 30.0], [2.33, 10.88, 29.09], [0.7, 1.6, 47.14], [3.01, 1.61, 46.32], [0.7, 1.61, 45.64], [3.0, 1.61, 43.79], [0.69, 1.61, 43.03], [3.01, 1.61, 42.3], [0.7, 1.61, 40.49], [3.01, 1.61, 39.74], [0.7, 1.61, 38.98], [3.01, 1.61, 37.17], [0.7, 1.61, 36.42], [3.01, 1.61, 35.67], [0.7, 1.61, 33.86], [2.94, 1.66, 32.94], [0.61, 1.61, 32.38], [3.07, 1.75, 30.45], [0.56, 1.67, 29.38], [2.86, 1.43, 29.02], [5.06, 6.25, 47.14], [2.75, 6.25, 46.32], [5.06, 6.25, 45.64], [2.74, 6.26, 43.79], [5.05, 6.26, 43.03], [2.75, 6.25, 42.3], [5.06, 6.25, 40.49], [2.75, 6.25, 39.74], [5.06, 6.25, 38.98], [2.75, 6.25, 37.17], [5.06, 6.25, 36.42], [2.75, 6.25, 35.67], [5.06, 6.25, 33.86], [2.7, 6.28, 33.07], [4.98, 6.28, 32.39], [2.74, 5.95, 30.48], [5.0, 6.29, 30.04], [2.56, 6.29, 29.06], [2.88, 3.92, 47.14], [0.57, 3.93, 46.32], [2.88, 3.93, 45.64], [5.18, 3.94, 43.79], [2.87, 3.93, 43.03], [0.57, 3.93, 42.3], [2.88, 3.93, 40.49], [0.57, 3.93, 39.74], [2.88, 3.93, 38.98], [0.57, 3.93, 37.17], [2.88, 3.93, 36.42], [0.57, 3.93, 35.67], [2.88, 3.93, 33.86], [5.13, 3.92, 32.99], [2.79, 4.0, 32.38], [0.68, 3.8, 30.5], [2.73, 3.91, 29.35], [5.01, 4.11, 29.09], [2.62, 8.57, 47.14], [4.93, 8.57, 46.32], [2.62, 8.57, 45.64], [4.92, 8.58, 43.79], [2.61, 8.58, 43.03], [4.93, 8.57, 42.3], [2.62, 8.57, 40.49], [4.93, 8.58, 39.74], [2.62, 8.57, 38.98], [4.93, 8.57, 37.17], [2.62, 8.58, 36.42], [4.93, 8.57, 35.67], [2.62, 8.57, 33.86], [4.92, 8.6, 33.0], [2.61, 8.59, 32.37], [5.43, 8.6, 30.57], [2.3, 8.6, 28.66], [4.6, 8.55, 29.34]], "relaxed_positions_A": [[3.39, 0.7, 6.62], [4.35, 5.13, 6.63], [3.88, 2.91, 8.02], [5.45, 5.81, 7.82], [1.64, 4.23, 7.79], [1.49, 1.6, 7.82], [4.37, 5.17, 9.1], [3.42, 0.64, 9.09], [2.68, 3.53, 10.23], [0.45, 2.3, 10.24], [3.14, 5.81, 11.43], [1.57, 2.91, 11.47], [2.32, 1.3, 11.45], [0.82, 4.51, 11.47], [0.44, 2.3, 12.69], [2.71, 3.51, 12.69], [3.45, 0.61, 13.76], [4.32, 5.2, 13.76], [3.88, 2.9, 14.98], [0.83, 5.81, 14.98], [1.57, 4.19, 14.98], [1.58, 1.62, 14.98], [4.32, 5.2, 16.21], [3.45, 0.61, 16.21], [2.71, 3.51, 17.28], [0.44, 2.3, 17.28], [3.14, 5.81, 18.5], [1.57, 2.9, 18.5], [2.31, 1.28, 18.5], [0.84, 4.52, 18.5], [0.44, 2.3, 19.73], [2.71, 3.51, 19.73], [3.45, 0.61, 20.8], [4.32, 5.2, 20.8], [3.88, 2.91, 22.01], [5.45, 5.8, 22.02], [1.59, 4.2, 22.04], [1.55, 1.62, 22.04], [4.34, 5.16, 23.27], [3.42, 0.65, 23.26], [2.66, 3.55, 24.47], [0.47, 2.27, 24.49], [4.62, 0.01, 25.34], [1.58, 2.89, 25.76], [2.42, 1.31, 25.75], [0.74, 4.48, 25.82], [0.49, 2.06, 27.01], [2.72, 3.66, 26.99], [1.91, 6.51, 6.62], [2.87, 10.93, 6.63], [2.4, 8.72, 8.02], [2.31, 0.01, 7.82], [4.79, 10.03, 7.79], [4.64, 7.4, 7.82], [2.89, 10.98, 9.1], [1.94, 6.44, 9.09], [5.82, 9.33, 10.23], [3.59, 8.11, 10.24], [4.62, 0.0, 11.43], [4.71, 8.71, 11.47], [5.46, 7.1, 11.45], [3.97, 10.32, 11.47], [3.58, 8.1, 12.69], [5.85, 9.32, 12.69], [1.96, 6.41, 13.76], [2.84, 11.0, 13.76], [2.4, 8.71, 14.98], [3.97, 11.61, 14.98], [4.71, 9.99, 14.98], [4.72, 7.42, 14.98], [2.84, 11.0, 16.21], [1.96, 6.41, 16.21], [5.85, 9.32, 17.28], [3.58, 8.1, 17.28], [1.66, 11.61, 18.5], [4.71, 8.71, 18.5], [5.45, 7.09, 18.5], [3.98, 10.33, 18.5], [3.58, 8.1, 19.73], [5.85, 9.32, 19.73], [1.96, 6.41, 20.8], [2.84, 11.0, 20.8], [2.4, 8.71, 22.01], [2.31, 0.01, 22.02], [4.72, 10.01, 22.04], [4.71, 7.41, 22.02], [2.84, 10.99, 23.25], [1.94, 6.44, 23.27], [5.85, 9.34, 24.4], [3.66, 8.01, 24.37], [3.16, 5.78, 25.36], [4.72, 8.71, 25.65], [5.6, 7.14, 25.8], [3.85, 10.29, 25.65], [3.57, 7.96, 26.86], [5.8, 9.56, 26.89], [4.76, 10.92, 47.02], [2.45, 10.92, 46.19], [4.76, 10.92, 45.51], [2.43, 10.93, 43.67], [4.75, 10.93, 42.91], [2.45, 10.92, 42.17], [4.76, 10.92, 40.36], [2.45, 10.92, 39.61], [4.76, 10.92, 38.86], [2.45, 10.92, 37.05], [4.76, 10.92, 36.3], [2.45, 10.92, 35.54], [4.76, 10.92, 33.73], [2.44, 10.92, 32.98], [4.74, 10.95, 32.25], [2.39, 11.26, 30.41], [4.69, 10.84, 29.92], [2.39, 10.9, 28.98], [0.65, 1.63, 47.02], [2.97, 1.63, 46.19], [0.66, 1.63, 45.51], [2.95, 1.64, 43.67], [0.65, 1.64, 42.91], [2.97, 1.63, 42.17], [0.66, 1.63, 40.36], [2.97, 1.63, 39.61], [0.66, 1.63, 38.86], [2.97, 1.63, 37.05], [0.66, 1.63, 36.3], [2.97, 1.63, 35.54], [0.66, 1.63, 33.73], [2.95, 1.66, 32.89], [0.64, 1.62, 32.25], [2.91, 1.75, 30.32], [0.6, 1.66, 29.31], [2.92, 1.43, 28.89], [5.02, 6.27, 47.02], [2.71, 6.28, 46.19], [5.02, 6.28, 45.51], [2.69, 6.28, 43.67], [5.01, 6.28, 42.91], [2.71, 6.28, 42.17], [5.02, 6.28, 40.36], [2.71, 6.28, 39.61], [5.02, 6.28, 38.86], [2.71, 6.28, 37.05], [5.02, 6.28, 36.3], [2.71, 6.28, 35.54], [5.02, 6.28, 33.73], [2.69, 6.29, 33.01], [4.98, 6.26, 32.26], [2.67, 5.94, 30.37], [4.95, 6.33, 29.96], [2.52, 6.29, 28.95], [2.83, 3.95, 47.02], [0.52, 3.95, 46.19], [2.84, 3.95, 45.51], [5.13, 3.96, 43.67], [2.83, 3.96, 42.91], [0.53, 3.96, 42.17], [2.84, 3.96, 40.36], [0.53, 3.96, 39.61], [2.84, 3.96, 38.86], [0.52, 3.96, 37.05], [2.84, 3.96, 36.3], [0.53, 3.96, 35.54], [2.84, 3.96, 33.73], [5.13, 3.93, 32.9], [2.81, 3.98, 32.25], [0.52, 3.83, 30.35], [2.74, 3.91, 29.27], [5.04, 4.16, 28.93], [2.57, 8.59, 47.02], [4.89, 8.6, 46.19], [2.58, 8.6, 45.51], [4.87, 8.61, 43.67], [2.57, 8.6, 42.91], [4.89, 8.6, 42.17], [2.58, 8.6, 40.36], [4.89, 8.6, 39.61], [2.58, 8.6, 38.86], [4.89, 8.6, 37.05], [2.58, 8.6, 36.3], [4.89, 8.6, 35.54], [2.58, 8.6, 33.73], [4.92, 8.6, 32.89], [2.64, 8.59, 32.24], [5.42, 8.61, 30.47], [2.3, 8.61, 28.61], [4.59, 8.55, 29.24]], "largest_force_eV_per_A": 0.017}, "notes_on_the_results": {"warnings": ["The slab of CaO₂ carries a field, by which its levels are put 0.27 eV higher at the interface than in its middle. The values are less sure for that.", "The joined cell has next to no gap in r²SCAN, so the offsets depend on how the states there are filled."]}, "run_times": ["structure search with the learned potential PET-MAD and D3 (186 atoms): 852 s on 16 vCPUs (AMD EPYC).", "r²SCAN+rVV10 potentials and edges of a bulk crystal in our DFT code, 2 runs (3 to 8 atoms): 4 to 7 s each on 16 vCPUs (AMD EPYC).", "HSE06 band edges of a bulk crystal in our DFT code, 2 runs (3 to 8 atoms): 6 to 7 s each on 16 vCPUs (AMD EPYC).", "r²SCAN+rVV10 relaxation of a slab in our DFT code, 4 runs (90 to 186 atoms): 128 to 3,914 s each on 16 vCPUs (Intel Xeon).", "r²SCAN+rVV10 single point of a slab in our DFT code, 3 runs (90 to 186 atoms): 70 to 591 s each on 16 vCPUs (Intel Xeon)."]}